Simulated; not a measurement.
{"property": "energy of slip along a plane", "host": "CoAl", "host_structure": "B2", "slip": "slip by [0 0 1] on (1 1 0)", "series": ["The slip by [0 0 1] on (1 1 0) in B2 crystals", "Slip in B2 CoAl"], "definition": "It's the generalised stacking-fault energy: the excess over the perfect crystal, for each unit of area, as the crystal above a plane slips on that below. Its highest value is the unstable fault energy, and isn't a dislocation's Peierls barrier. On the straight path the atoms and the cell relax only along the normal. Its second half mirrors its first. On the free path they also relax sideways, at right angles to the vector. No atom relaxes along the vector, and the plane keeps its smallest cell, so a lower route may exist.", "method": "r²SCAN, with plane waves and PAW, in a leaning periodic cell of 22 atoms with no vacuum, and one slip plane in its 22 Å. The learned potential PET-MAD mapped 121 shifts, up to 1.0 Å to either side of the straight path. Its lowest route gave the free path's starts. The plane waves faded out smoothly about a cutoff of 510 eV, with Gaussian smearing of 0.2 eV, and energies are taken to zero width. It was relaxed on 12×8×2 (generalised) k-points, and its energy is on 20×14×2 (generalised). r²SCAN gives the perfect crystal a moment of up to 0.16 μB an atom, though it isn't a magnet, so every run was without spin. PBEsol, RPBE and LDA repeated the highest points as single points on r²SCAN's structures, at 390, 390 and 390 eV. The structures were scaled by 1.000 for PBEsol, 1.018 for RPBE and 0.989 for LDA, which brings the pure host to that functional's own volume. There is no spin–orbit coupling, and no vibration or temperature. Neighbours are listed out to 2.98 Å, or to 1.22 times the nearest one's distance if that is more.", "known_errors": "The energy of slip hasn't been checked against measurements. Cells half as long again moved six curves' tops by 0.3% on average. A search on a wider grid, with about four times the points, found no lower unbroken path for any of 20 curves drawn at random.", "geometry_r2SCAN": {"vector_in_the_printed_cells_ang": [-2.823, 0.0, 0.0], "its_length_ang": 2.823, "gap_between_the_atomic_planes_ang": 1.996}, "straight_path": {"highest_energy_mJ_per_m2": {"r2SCAN": 2238, "PBEsol": 1990, "RPBE": 1768, "LDA": 2041}, "agreement": "The methods agree on the sign. They span 470, or 23% of their mean size.", "its_share_of_the_vector": 0.5, "steepest_slope_r2SCAN_GPa": 24.89, "curve_r2SCAN": {"share_of_the_vector": [0.1, 0.2, 0.3, 0.4, 0.5], "energy_mJ_per_m2": [295, 950, 1611, 2073, 2238], "restoring_stress_GPa": [19.08, 24.75, 20.43, 11.29, 0.0], "expansion_along_the_normal_ang": [0.04, 0.14, 0.24, 0.3, 0.33], "shortest_distance_across_the_plane_ang": ["Al–Co 2.34", "Co–Al 2.31", "Co–Al 2.33", "Co–Al 2.35", "Co–Al 2.36"]}, "at_the_highest_point_r2SCAN": {"on_the_coarser_mesh_mJ_per_m2": 2236, "nearest_inequivalent_atoms": [{"element": "Co", "height_ang": -3.14, "neighbours_ang": "2 Al at 2.414, 2 Al at 2.433, 4 Al at 2.446, 2 Co at 2.808, 2 Co at 2.823, 2 Co at 2.859", "bader_charge_e": -2.24}, {"element": "Al", "height_ang": -3.09, "neighbours_ang": "6 Co at 2.447, 2 Co at 2.463, 2 Al at 2.766, 2 Al at 2.823, 2 Al at 2.844", "bader_charge_e": 2.12}, {"element": "Al", "height_ang": -1.18, "neighbours_ang": "1 Co at 2.357, 2 Co at 2.414, 4 Co at 2.447, 2 Al at 2.766, 2 Al at 2.823", "bader_charge_e": 1.87}, {"element": "Co", "height_ang": -1.09, "neighbours_ang": "1 Al at 2.357, 6 Al at 2.448, 2 Co at 2.823, 2 Co at 2.859", "bader_charge_e": -1.79}, {"element": "Co", "height_ang": 1.18, "neighbours_ang": "1 Al at 2.357, 6 Al at 2.448, 2 Co at 2.823, 2 Co at 2.859", "bader_charge_e": -1.79}, {"element": "Al", "height_ang": 1.27, "neighbours_ang": "1 Co at 2.357, 2 Co at 2.414, 4 Co at 2.447, 2 Al at 2.766, 2 Al at 2.823", "bader_charge_e": 1.87}], "cell_ang": [[2.823, 0.0, 0.0], [0.0, 3.993, 0.0], [-1.412, -1.996, 22.294]], "atoms_ang": ["Co 0.000 1.996 0.955", "Al 1.412 0.000 0.955", "Co 0.000 0.000 2.949", "Al 1.412 1.996 2.954", "Co 0.000 1.996 4.950", "Al 1.412 0.000 4.943", "Co 0.000 0.000 6.924", "Al 1.412 1.996 6.968", "Co 0.000 1.996 8.971", "Al 1.412 0.000 8.882", "Co 1.412 0.000 11.240", "Al 0.000 1.996 11.328", "Co 1.412 1.996 13.286", "Al 0.000 0.000 13.242", "Co 1.412 0.000 15.260", "Al 0.000 1.996 15.267", "Co 1.412 1.996 17.262", "Al 0.000 0.000 17.257", "Co 1.412 0.000 19.256", "Al 0.000 1.996 19.256", "Co 1.412 1.996 21.252", "Al 0.000 0.000 21.252"]}}, "free_path": "It leapt 1.0 Å sideways between two points, past a ridge that wasn't calculated, so it gives no barrier.", "perfect_crystal_r2SCAN": {"space_group": "Pm-3m (221)", "unstrained_cell_to_which_the_indices_refer": {"a_ang": 2.823, "b_ang": 2.823, "c_ang": 2.823, "alpha": 90.0, "beta": 90.0, "gamma": 90.0}, "bulk_modulus_at_fixed_shape_and_sites_GPa": 198, "atoms": [{"element": "Co", "neighbours_ang": "8 Al at 2.445, 6 Co at 2.823", "bader_charge_e": -2.12}, {"element": "Al", "neighbours_ang": "8 Co at 2.445, 6 Al at 2.823", "bader_charge_e": 2.11}]}, "run_times": ["r²SCAN relaxation of the perfect crystal, in the DFT code (2 atoms): 21 s on 8 vCPUs (AMD EPYC).", "a search of paths of slip on the learned potential PET-MAD (14 atoms): 35 s on 16 vCPUs (AMD EPYC).", "r²SCAN single points of the perfect crystal, in the DFT code (22 atoms): 64 s on 8 vCPUs (AMD EPYC).", "r²SCAN relaxations and single points along a slip, in the DFT code, 3 runs (22 atoms): 331 to 959 s each on 16 vCPUs (AMD EPYC).", "PBEsol search for the perfect crystal's volume, in the DFT code (2 atoms): 4 s on 8 vCPUs (AMD EPYC).", "PBEsol single points on r²SCAN's structures, in the DFT code (22 atoms): 24 s on 16 vCPUs (AMD EPYC).", "RPBE search for the perfect crystal's volume, in the DFT code (2 atoms): 7 s on 8 vCPUs (AMD EPYC).", "RPBE single points on r²SCAN's structures, in the DFT code (22 atoms): 26 s on 16 vCPUs (AMD EPYC).", "LDA search for the perfect crystal's volume, in the DFT code (2 atoms): 5 s on 8 vCPUs (AMD EPYC).", "LDA single points on r²SCAN's structures, in the DFT code (22 atoms): 29 s on 16 vCPUs (AMD EPYC)."]}